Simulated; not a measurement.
{"title": "Ordered monolayers of R–COOH (R = 1H,1H,2H,2H-perfluorodecyl) on bare α-Al₂O₃(0001)", "method": "Plane-wave PAW DFT in VASP 6.6.1, at 0 K with no vibrations. rev-vdW-DF2 relaxed the structures, and r²SCAN+rVV10, optB88-vdW and BEEF-vdW are single points on those. The three vdW-DFs use VASP's recommended PAW datasets at 500 eV, and r²SCAN+rVV10 harder ones at 600 eV. The single points have real-space projectors, a dipole correction and on a metal a finer mesh of k-points than the relaxations. Smearing is Gaussian, of 0.15 eV on a metal and otherwise 0.03, and energies are extrapolated to none. At each density, rigid molecules with extended chains were packed from random starts, the learned potential PET-MAD-S with D3 relaxed and varied the best of those, and DFT relaxed the lowest few. The free molecule is the lowest of up to four conformers, with its chain extended. A second search on the potential began from the lowest arrangements of the heads and their protons that it had found with ethyl tails.", "known_errors": "This kind of calculation missed our marks against measured monolayers, each of which was compared at its measured density, or else at the one with the lowest energy per molecule. For 33 layers the change of work function was off by 0.5 to 0.6 eV (69 to 87%, by the functional), mostly too negative, which is about as poor as guessing one value. Only 8 of those were measured from a clean face, and there rev-vdW-DF2 was off by 0.4 eV (56%). The tilts of 22 were off by 23° (109%), mostly too large. The thicknesses of 13 were off by 18%, and the densities of 18 by 19%, both mostly too small. The energies are unchecked. A second, harder search of 55 random layers found a packing over 0.1 eV lower for 3 of them, by up to 0.3 eV (16%). It moved their changes of work function, which depend strongly on the packing, by about 0.14 eV (12%) on average, and by up to 1.6 eV. Finer k-points moved 16 layers' energies by at most 0.02 eV (0.3% on average). The layer is a perfect crystal with at most three molecules in its cell, on a flat face. So small a cell can space the heads unevenly, which overstates a layer's crowding. A real layer has disordered chains, domains and pinholes, and may rebuild the face, as thiolates do on Cu, Ag and Au by binding adatoms. The search started from the stated form of the head, with acidic protons free to move, so another form may be lower. No barrier to forming the layer, or to its falling apart, was calculated. The energies leave out the entropy that a gas loses on binding, and any solvent, so they don't by themselves say which density forms. ", "face": {"name": "bare α-Al₂O₃(0001)", "made": "The slab was cut from the bulk crystal, with 4 Al–O₃–Al layers, of which the lowest is held. Its back is bare and relaxed. It keeps the lattice constants of r²SCAN+rVV10, and was relaxed again in each layer's own cell."}, "molecule": {"formula": "C₁₁H₅F₁₇O₂", "smiles": "OC(=O)CCC(F)(F)C(F)(F)C(F)(F)C(F)(F)C(F)(F)C(F)(F)C(F)(F)C(F)(F)F", "R": "1H,1H,2H,2H-perfluorodecyl"}, "equation": "R–COOH → RCOO* + H*", "notation": "* marks what is on the face, and a negative energy is downhill from the clean face and the gas. The H* is on one of the face's anions. A tilt is from the face's normal, and the thickness runs from the clean face's highest atom to each molecule's highest, both other than H, and is averaged over the cell's molecules. The change of work function is that of the vacuum level over the face, against that under the slab. It leaves out band bending.", "layers": [{"molecules_per_nm²": 3.41, "area_per_molecule_Å²": 29.3, "molecules_in_the_cell": 2, "k_points": "2×4", "energy_of_the_equation_per_molecule_eV": {"rev-vdW-DF2": -2.93, "r²SCAN+rVV10": -3.29, "optB88-vdW": -3.56, "BEEF-vdW": -2.99}, "energy_per_area_in_rev-vdW-DF2_eV_per_nm²": -10.0, "tilt_of_each_tail_degrees": [36, 36], "thickness_Å": 14.7, "gauche_bonds_within_the_cell's_tails": 0, "each_molecule's_bonds_to_the_face_Å": ["O–Al 1.80", "O–Al 1.82, O–Al 1.86"], "packings_relaxed_with_the_potential": 476, "DFT's_other_packings_above_it_eV_per_molecule": [0.06, 0.14, 0.16, 0.25], "notes_on_the_results": {"doubts": ["One of the face's Al has moved by 1.6 Å under the layer, and the values include that change of the face."]}}, {"molecules_per_nm²": 2.56, "area_per_molecule_Å²": 39.1, "molecules_in_the_cell": 1, "k_points": "2×4", "energy_of_the_equation_per_molecule_eV": {"rev-vdW-DF2": -2.89, "r²SCAN+rVV10": -3.19, "optB88-vdW": -3.58, "BEEF-vdW": -2.86}, "energy_per_area_in_rev-vdW-DF2_eV_per_nm²": -7.4, "tilt_of_each_tail_degrees": [55], "thickness_Å": 10.9, "gauche_bonds_within_the_cell's_tails": 0, "each_molecule's_bonds_to_the_face_Å": ["O–Al 1.87, O–Al 1.88"], "packings_relaxed_with_the_potential": 240, "DFT's_other_packings_above_it_eV_per_molecule": [0.16, 0.26]}, {"molecules_per_nm²": 2.04, "area_per_molecule_Å²": 48.9, "molecules_in_the_cell": 2, "k_points": "2×2", "energy_of_the_equation_per_molecule_eV": {"rev-vdW-DF2": -3.13, "r²SCAN+rVV10": -3.42, "optB88-vdW": -3.71, "BEEF-vdW": -3.03}, "energy_per_area_in_rev-vdW-DF2_eV_per_nm²": -6.4, "tilt_of_each_tail_degrees": [60, 61], "thickness_Å": 9.5, "gauche_bonds_within_the_cell's_tails": 0, "each_molecule's_bonds_to_the_face_Å": ["O–Al 1.86, O–Al 1.89", "O–Al 1.80, F–Al 2.02"], "packings_relaxed_with_the_potential": 431, "DFT's_other_packings_above_it_eV_per_molecule": [0.02, 0.04, 0.15]}], "between_the_densities": {"molecules_per_nm²_with_the_lowest_energy_per_molecule": {"rev-vdW-DF2": 2.04, "r²SCAN+rVV10": 2.04, "optB88-vdW": 2.04, "BEEF-vdW": 2.04}, "one_density_is_within_0.05_eV_of_the_lowest_in_every_method": true, "energy_of_each_added_molecule_eV": {"from 2.04 to 2.56 per nm²": {"rev-vdW-DF2": -2.0, "r²SCAN+rVV10": -2.3, "optB88-vdW": -3.0, "BEEF-vdW": -2.2}, "from 2.56 to 3.41 per nm²": {"rev-vdW-DF2": -3.1, "r²SCAN+rVV10": -3.6, "optB88-vdW": -3.5, "BEEF-vdW": -3.4}}, "note": "An added molecule's energy is a small difference between two layers, which magnifies their errors several times."}, "structure_of_one_layer": {"molecules_per_nm²": 3.41, "cell_Å": [[1.797, 12.447, 0.0], [-4.491, 1.556, 0.0], [0.0, 0.0, 42.0]], "atoms_Å": ["Al -4.49 1.56 1.00 held", "O 1.12 8.37 1.14 held", "O -0.62 3.01 1.14 held", "O -3.19 2.62 1.14 held", "Al -3.59 4.15 2.00 held", "Al -1.79 2.08 2.30", "O -3.87 5.60 3.31", "O -0.21 1.62 3.30", "O -2.19 3.67 3.31", "Al -4.48 1.55 4.15", "Al -3.58 4.14 4.64", "O -0.62 3.21 5.52", "O -3.37 2.50 5.49", "O -3.18 9.82 5.50", "Al -1.74 2.07 6.43", "Al -0.07 -0.05 6.69", "O -2.02 3.51 7.73", "O -0.27 8.88 7.68", "O -2.18 10.88 7.69", "Al -3.29 2.71 8.56", "Al -0.90 4.67 1.00 held", "O -1.57 0.59 1.14 held", "O -1.52 7.68 1.14 held", "O 0.40 5.74 1.14 held", "Al 0.00 7.26 2.00 held", "Al -2.69 6.75 2.30", "O -0.29 8.71 3.30", "O -1.12 6.29 3.30", "O -3.10 8.33 3.30", "Al -0.89 4.68 4.19", "Al -0.00 7.28 4.64", "O -1.53 7.87 5.51", "O 0.17 5.64 5.52", "O 0.40 12.94 5.49", "Al -2.74 6.78 6.45", "Al -0.93 4.63 6.80", "O -2.94 8.21 7.65", "O -2.98 1.15 7.66", "O -0.31 1.45 7.75", "Al 0.09 7.32 8.30", "Al -1.80 9.34 1.00 held", "O -2.47 5.26 1.14 held", "O -2.42 12.34 1.14 held", "O -0.50 10.40 1.14 held", "Al -0.90 11.93 2.00 held", "Al 0.90 9.85 2.30", "O -1.17 13.38 3.29", "O -2.01 10.95 3.30", "O 0.50 11.45 3.29", "Al -1.80 9.33 4.21", "Al -0.91 11.90 4.63", "O -2.43 12.54 5.49", "O -0.68 10.28 5.50", "O -2.29 5.15 5.55", "Al 0.89 9.82 6.54", "Al -1.79 9.33 6.82", "O 0.65 11.35 7.67", "O -3.85 5.81 7.66", "O -1.27 6.18 7.79", "Al -0.90 11.91 8.20", "O -6.20 7.24 10.33", "C -5.19 7.84 10.78", "O -4.49 8.71 10.09", "C -4.69 7.63 12.19", "C -5.06 6.25 12.74", "C -4.50 6.08 14.13", "F -4.91 7.11 14.95", "F -3.12 6.13 14.09", "C -4.90 4.73 14.81", "F -6.25 4.58 14.72", "F -4.32 3.72 14.07", "C -4.48 4.59 16.32", "F -3.15 4.84 16.42", "F -5.16 5.53 17.03", "C -4.78 3.19 16.97", "F -6.12 2.94 16.86", "F -4.11 2.23 16.27", "C -4.39 3.08 18.49", "F -3.05 3.31 18.60", "F -5.05 4.04 19.19", "C -4.70 1.68 19.14", "F -6.03 1.43 19.05", "F -4.02 0.72 18.44", "C -4.28 1.56 20.65", "F -2.93 1.67 20.75", "F -4.85 2.56 21.38", "C -4.70 0.21 21.33", "F -6.04 0.13 21.45", "F -4.15 0.16 22.56", "F -4.26 -0.86 20.62", "H -5.13 8.42 12.82", "H -3.60 7.78 12.19", "H -4.65 5.45 12.10", "H -6.16 6.12 12.77", "O -3.23 2.09 10.28", "C -2.99 0.90 10.73", "O -2.75 -0.12 10.02", "C -2.95 0.74 12.22", "C -3.26 -0.69 12.67", "C -2.77 -0.91 14.09", "F -3.20 0.11 14.91", "F -1.38 -0.88 14.10", "C -3.23 -2.26 14.73", "F -4.57 -2.40 14.50", "F -2.59 -3.28 14.07", "C -2.98 -2.36 16.27", "F -1.72 -1.91 16.54", "F -3.87 -1.54 16.89", "C -3.11 -3.82 16.86", "F -4.19 -4.44 16.31", "F -1.99 -4.50 16.51", "C -3.26 -3.85 18.42", "F -2.17 -3.24 18.97", "F -4.38 -3.16 18.78", "C -3.41 -5.29 19.04", "F -4.68 -5.74 18.81", "F -2.55 -6.15 18.43", "C -3.13 -5.34 20.58", "F -1.78 -5.32 20.78", "F -3.66 -4.24 21.19", "C -3.69 -6.61 21.30", "F -5.04 -6.57 21.37", "F -3.20 -6.66 22.56", "F -3.32 -7.73 20.64", "H -3.62 1.47 12.69", "H -1.92 1.03 12.52", "H -2.75 -1.43 12.03", "H -4.34 -0.89 12.63", "H -3.74 4.84 7.60", "H -1.74 5.96 8.67"]}, "run_times": ["rev-vdW-DF2 relaxation of a molecule in VASP, with the learned potential PET-MAD-S choosing the steps, 2 runs (35 atoms): 858 to 1,319 s each on 32 vCPUs (AMD EPYC).", "single points of a molecule in VASP, in rev-vdW-DF2, optB88-vdW, BEEF-vdW (35 atoms): 770 s on 32 vCPUs (Intel Xeon).", "single points of a molecule in VASP, in r²SCAN+rVV10 (35 atoms): 726 s on 32 vCPUs (AMD EPYC).", "search over packings with the learned potential PET-MAD-S and D3, 14 runs (82 to 170 atoms): 805 to 2,502 s each on 32 vCPUs (AMD EPYC, Intel Xeon).", "rev-vdW-DF2 relaxation in VASP, with the learned potential PET-MAD-S choosing the steps, 16 runs (60 to 170 atoms): 703 to 4,450 s each on 32 vCPUs (AMD EPYC, Intel Xeon).", "single points in VASP, in rev-vdW-DF2, optB88-vdW, BEEF-vdW, 5 runs (60 to 170 atoms): 625 to 3,084 s each on 32 vCPUs (AMD EPYC, Intel Xeon).", "single points in VASP, in r²SCAN+rVV10, 6 runs (40 to 170 atoms): 715 to 1,897 s each on 32 vCPUs (AMD EPYC, Intel Xeon).", "single points in VASP, in rev-vdW-DF2, with spin, 3 runs (75 to 170 atoms): 547 to 2,255 s each on 32 vCPUs (AMD EPYC).", "search over packings with the learned potential PET-MAD-S and D3, 6 runs (51 to 75 atoms): 198 to 399 s each on 16 vCPUs (AMD EPYC, Intel Xeon).", "rev-vdW-DF2 relaxation in VASP, with the learned potential PET-MAD-S choosing the steps, 2 runs (40 atoms): 859 to 927 s each on 16 vCPUs (AMD EPYC).", "single points in VASP, in rev-vdW-DF2, optB88-vdW, BEEF-vdW (40 atoms): 728 s on 16 vCPUs (AMD EPYC)."]}